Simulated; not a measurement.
{"material": "Pm-3m RbHgF₃(110) on Pnma MoO₃(100)", "family": "junctions of semiconductors and insulators", "design": {"substrate": "MoO3", "film": "RbHgF3", "fit": 1}, "method": "One abrupt interface between two stoichiometric slabs in vacuum, at 0 K, with the film strained to the substrate. Indices are on the axes of each space group's standard setting. Each crystal was relaxed beforehand in r²SCAN+rVV10 in VASP. The learned potential PET-MAD ranked its faces and endings, and with D3 chose the arrangement, and but for magnetic metals and some other magnets set the film's thinning and inner displacements and each slab's far face, which DFT holds as they are. r²SCAN+rVV10 in our DFT code (PAW, 480 eV, dipole correction) relaxed up to 6 Å on each side of the interface, and the same atoms of each slab alone, for up to three pairs of endings. The values are those of the pair with the highest work of separation less the cost of its two cuts, which is the potential's less what the bare slabs gain in DFT. Band edges are those of the unstrained bulk crystals in HSE06, plus any spin–orbit shift from r²SCAN in VASP, lined up by the atoms' potentials in each slab's middle, and followed to the interface along any field there.", "check_against_measurements": {"summary": "The valence offsets were compared with published measurements on 103 pairs, whatever face was measured, and the conduction offsets on 40, many of them derived from measured gaps. They were 0.91 and 0.93 eV off (root mean square). Half of the valence offsets were within 0.38 eV, but 19 missed by over 1 eV, and the worst by 3.9 eV. Sorted afterwards, those with a face that is said to be made neutral by a partly filled plane, or with a warning of a field, did no better than predicting no change, and those with a gap of over 6 eV were about 1.2 eV off. The work and the dipole are unchecked. About a fifth of the library was added after this comparison: most of its magnets, ordered alloys and semimetals, every crystal of over 24 atoms, and those with Pr, Nd or a noble gas.", "properties": {"valence offset": {"bar": "missed, with a mean error in a change of 0.92 eV, against a bar of 0.35 and 1.76 for predicting no change", "least_change_taken_as_resolved": "0.95 eV"}, "conduction offset": {"bar": "missed, with a mean error in a change of 0.70 eV, against a bar of 0.35 and 1.42 for predicting no change", "least_change_taken_as_resolved": "0.95 eV"}}}, "warnings": ["Nothing tests how far the two crystals would react in time, or whether this interface could be grown. Other faces, endings or oxygen contents can give very different values."], "caution": "Some of these results are doubtful; see the notes after them.", "substrate": {"formula": "MoO3", "space_group": "Pnma", "lattice_lengths_A": [13.616, 3.687, 3.901], "face": "(100)", "cells_in_the_ending": 1, "outer_planes_before_relaxing": "O, MoO at 1.8 Å, O at 2.2 Å", "on_the_relaxed_bare_face": "each element's outermost atom lies at a depth of 0.0 Å for O and 1.7 Å for Mo", "hse06_gap_eV": 3.2, "r2scan_rvv10_gap_without_spin_orbit_coupling_eV": 2.25, "spin_orbit_coupling_included": true, "bare_ionisation_energy_eV": 9.53, "bare_electron_affinity_eV": 6.32}, "film": {"formula": "RbHgF3", "space_group": "Pm-3m", "lattice_lengths_A": [4.53, 4.53, 4.53], "face": "(110)", "cells_in_the_ending": 1, "outer_planes_before_relaxing": "F, RbHgF at 1.6 Å (the cut goes through a plane of F₂, and leaves it partly filled, with F)", "on_the_relaxed_bare_face": "each element's outermost atom lies at a depth of 0.0 Å for F, 1.2 Å for Hg and 1.3 Å for Rb", "note": "The lattice lengths are the unstrained crystal's, and the bare levels the strained film's.", "hse06_gap_eV": 2.22, "r2scan_rvv10_gap_without_spin_orbit_coupling_eV": 1.08, "spin_orbit_coupling_included": true, "bare_ionisation_energy_eV": 7.32, "bare_electron_affinity_eV": 5.09}, "fit": "3 cells of RbHgF₃(110) on 6 of MoO₃(100), with [1-11] along [001], in 86.3 Å² and 249 atoms; the film is strained by −0.3% and −0.5% in the plane and +0.7% along its normal", "values": {"valence_offset_eV": 2.2, "conduction_offset_eV": 1.22, "work_of_separation_J_per_m2": 0.26, "shortest_distance_across_A": 2.61, "interface_dipole_eV": -0.01, "alignment": "staggered (type II), with the lower conduction edge in MoO₃ and the higher valence edge in RbHgF₃"}, "standard_errors": {}, "definitions": {"valence_offset_eV": "The film's valence edge less the substrate's.", "conduction_offset_eV": "The film's conduction edge less the substrate's.", "work_of_separation_J_per_m2": "The energy to part the interface into two relaxed slabs, with the film still strained.", "shortest_distance_across_A": "The shortest distance between an atom of the substrate and one of the film.", "interface_dipole_eV": "How far joining raises the film's levels against the substrate's, from where a common vacuum level puts them."}, "search": ["the learned potential PET-MAD, with D3's dispersion, relaxed 32 placings, and has a work of separation of 0.29 J/m² for this one", "MoO₃ ends, before relaxing and in one cell of its face, in O, MoO at 1.8 Å, O at 2.2 Å", "RbHgF₃ ends, before relaxing and in one cell of its face, in F, RbHgF at 1.6 Å (the cut goes through a plane of F₂, and leaves it partly filled, with F)"], "other_endings": [], "bonding": "shortest distance across 2.61 Å (F–O, the film's atom first); contacts within 1.17 times their covalent radii and 0.7 Å of both atoms' shortest: Rb–O 3.5 per nm² at 2.91–3.17 Å", "structure": {"cell_A": [[0.0, 7.803, 0.0], [-11.061, 0.0, 0.0], [0.0, 0.0, 56.0]], "symbols": "O Mo O O O O Mo O O Mo O O O O Mo O O Mo O O O O Mo O O Mo O O O O Mo O O Mo O O O O Mo O O Mo O O O O Mo O O Mo O O O O Mo O O Mo O O O O Mo O O Mo O O O O Mo O O Mo O O O O Mo O O Mo O O O O Mo O O Mo O O O O Mo O O Mo O O O O Mo O O Mo O O O O Mo O O Mo O O O O Mo O O Mo O O O O Mo O O Mo O O O O Mo O O Mo O O O O Mo O F Rb Hg F F F Rb Hg F F F Rb Hg F F F Rb Hg F F F Rb Hg F F F Rb Hg F F F Rb Hg F F F Rb Hg F F F Rb Hg F F F Rb Hg F F F Rb Hg F F F Rb Hg F F F Rb Hg F F F Rb Hg F F F Rb Hg F F F Rb Hg F F F Rb Hg F F F Rb Hg F F F Rb Hg F F F Rb Hg F F F Rb Hg F F", "substrate_atoms": 144, "positions_from_the_learned_potential_A": [[-6.45, 0.11, 6.58], [-6.45, 0.28, 8.24], [-6.46, 2.02, 8.46], [-4.61, 7.79, 8.78], [-6.46, 3.9, 10.62], [-4.61, 1.88, 10.92], [-4.61, 3.61, 11.15], [-4.61, 3.77, 12.81], [-6.45, 1.82, 13.41], [-6.45, 1.65, 15.07], [-6.45, 3.82, 15.29], [-4.61, 1.95, 15.6], [-6.45, 1.95, 17.42], [-4.61, 0.08, 17.73], [-4.61, 2.25, 17.95], [-4.61, 2.08, 19.62], [-6.45, 0.13, 20.21], [-6.45, 0.27, 21.87], [-6.47, 2.0, 22.14], [-4.61, 7.78, 22.4], [-6.43, 3.9, 24.36], [-4.63, 1.87, 24.7], [-4.61, 3.6, 24.92], [-4.6, 3.77, 26.59], [-6.45, 4.01, 6.58], [-6.45, 4.18, 8.24], [-6.46, 5.92, 8.46], [-4.61, 3.89, 8.78], [-6.46, 0.0, 10.62], [-4.61, 5.78, 10.92], [-4.61, 7.51, 11.15], [-4.61, 7.67, 12.81], [-6.45, 5.72, 13.41], [-6.45, 5.55, 15.07], [-6.45, 7.72, 15.29], [-4.61, 5.85, 15.6], [-6.45, 5.85, 17.42], [-4.61, 3.98, 17.73], [-4.61, 6.15, 17.95], [-4.61, 5.99, 19.62], [-6.45, 4.04, 20.21], [-6.45, 4.18, 21.87], [-6.45, 5.91, 22.13], [-4.61, 3.88, 22.42], [-6.46, 7.77, 24.37], [-4.59, 5.76, 24.67], [-4.62, 7.48, 24.93], [-4.64, 7.62, 26.59], [-2.77, 0.11, 6.58], [-2.77, 0.28, 8.24], [-2.77, 2.02, 8.46], [-0.93, 7.79, 8.78], [-2.77, 3.9, 10.62], [-0.93, 1.88, 10.92], [-0.92, 3.61, 11.15], [-0.92, 3.77, 12.81], [-2.77, 1.82, 13.41], [-2.77, 1.65, 15.07], [-2.77, 3.82, 15.29], [-0.92, 1.95, 15.6], [-2.77, 1.95, 17.42], [-0.92, 0.08, 17.73], [-0.92, 2.25, 17.95], [-0.92, 2.08, 19.62], [-2.77, 0.13, 20.21], [-2.77, 0.27, 21.87], [-2.77, 2.0, 22.14], [-0.92, 7.8, 22.41], [-2.78, 3.86, 24.35], [-0.92, 1.86, 24.77], [-0.94, 3.6, 24.91], [-1.04, 3.86, 26.56], [-2.77, 4.01, 6.58], [-2.77, 4.18, 8.24], [-2.77, 5.92, 8.46], [-0.93, 3.89, 8.78], [-2.77, 0.0, 10.62], [-0.93, 5.78, 10.92], [-0.92, 7.51, 11.15], [-0.92, 7.67, 12.81], [-2.77, 5.72, 13.41], [-2.77, 5.55, 15.07], [-2.77, 7.72, 15.29], [-0.92, 5.85, 15.6], [-2.77, 5.85, 17.42], [-0.92, 3.98, 17.73], [-0.92, 6.15, 17.95], [-0.92, 5.99, 19.62], [-2.77, 4.04, 20.21], [-2.77, 4.17, 21.88], [-2.76, 5.9, 22.14], [-0.92, 3.86, 22.42], [-2.76, 7.79, 24.41], [-0.94, 5.76, 24.6], [-0.92, 7.47, 24.92], [-0.82, 7.52, 26.59], [-10.14, 0.11, 6.58], [-10.14, 0.28, 8.24], [-10.14, 2.02, 8.46], [-8.3, 7.79, 8.78], [-10.14, 3.9, 10.62], [-8.3, 1.88, 10.92], [-8.3, 3.61, 11.15], [-8.3, 3.77, 12.81], [-10.14, 1.82, 13.41], [-10.14, 1.65, 15.07], [-10.14, 3.82, 15.29], [-8.3, 1.95, 15.6], [-10.14, 1.95, 17.42], [-8.3, 0.08, 17.73], [-8.3, 2.25, 17.95], [-8.3, 2.08, 19.62], [-10.14, 0.13, 20.21], [-10.14, 0.27, 21.87], [-10.12, 2.0, 22.13], [-8.3, 7.76, 22.41], [-10.15, 3.88, 24.39], [-8.3, 1.86, 24.55], [-8.29, 3.58, 24.84], [-8.18, 3.66, 26.51], [-10.14, 4.01, 6.58], [-10.14, 4.18, 8.24], [-10.14, 5.92, 8.46], [-8.3, 3.89, 8.78], [-10.14, 0.0, 10.62], [-8.3, 5.78, 10.92], [-8.3, 7.51, 11.15], [-8.3, 7.67, 12.81], [-10.14, 5.72, 13.41], [-10.14, 5.55, 15.07], [-10.14, 7.72, 15.29], [-8.3, 5.85, 15.6], [-10.14, 5.85, 17.42], [-8.3, 3.98, 17.73], [-8.3, 6.15, 17.95], [-8.3, 5.99, 19.62], [-10.14, 4.04, 20.21], [-10.15, 4.17, 21.88], [-10.16, 5.89, 22.14], [-8.3, 3.9, 22.47], [-10.15, 7.78, 24.35], [-8.31, 5.78, 24.75], [-8.3, 7.51, 24.9], [-8.36, 7.78, 26.56], [-2.78, 0.98, 49.42], [-3.92, 6.49, 48.23], [-3.84, 2.46, 48.39], [-2.22, 4.09, 48.21], [-4.9, 3.98, 47.23], [-3.06, 1.34, 46.44], [-1.97, 3.73, 45.12], [-5.63, 4.99, 45.25], [-3.68, 6.13, 45.2], [-2.87, 1.1, 43.61], [-4.72, 3.7, 43.61], [-3.79, 6.3, 42.0], [-3.79, 2.4, 42.0], [-1.95, 3.7, 42.0], [-4.72, 3.7, 40.39], [-2.87, 1.1, 40.39], [-1.95, 3.7, 38.78], [-5.64, 5.0, 38.78], [-3.79, 6.3, 38.78], [-2.87, 1.1, 37.17], [-4.72, 3.7, 37.17], [-3.79, 6.3, 35.56], [-3.79, 2.4, 35.56], [-1.95, 3.7, 35.56], [-4.72, 3.7, 33.94], [-2.87, 1.1, 33.94], [-1.98, 3.64, 32.42], [-5.62, 4.99, 32.32], [-3.64, 6.08, 32.42], [-3.08, 1.2, 31.05], [-4.91, 3.82, 30.4], [-3.95, 6.52, 29.35], [-3.84, 2.5, 29.11], [-2.21, 4.08, 29.59], [-2.71, 1.17, 28.03], [-6.46, 6.18, 49.42], [-7.61, 3.89, 48.23], [-7.52, 7.66, 48.39], [-5.91, 1.49, 48.21], [-8.59, 1.38, 47.23], [-6.75, 6.54, 46.44], [-5.66, 1.13, 45.12], [-9.32, 2.39, 45.25], [-7.36, 3.53, 45.2], [-6.56, 6.3, 43.61], [-8.4, 1.1, 43.61], [-7.48, 3.7, 42.0], [-7.48, 7.61, 42.0], [-5.64, 1.1, 42.0], [-8.4, 1.1, 40.39], [-6.56, 6.3, 40.39], [-5.64, 1.1, 38.78], [-9.32, 2.4, 38.78], [-7.48, 3.7, 38.78], [-6.56, 6.3, 37.17], [-8.4, 1.1, 37.17], [-7.48, 3.7, 35.56], [-7.48, 7.61, 35.56], [-5.64, 1.1, 35.56], [-8.4, 1.1, 33.94], [-6.56, 6.3, 33.94], [-5.68, 1.14, 32.35], [-9.33, 2.42, 32.3], [-7.37, 3.57, 32.45], [-6.62, 6.53, 31.1], [-8.51, 1.27, 30.52], [-7.56, 3.83, 29.34], [-7.5, 7.61, 29.13], [-5.87, 1.34, 29.35], [-6.45, 6.04, 28.16], [-10.15, 3.58, 49.42], [-0.24, 1.29, 48.23], [-0.15, 5.06, 48.39], [-9.59, 6.69, 48.21], [-1.22, 6.58, 47.23], [-10.43, 3.94, 46.44], [-9.35, 6.33, 45.12], [-1.95, 7.6, 45.25], [-11.05, 0.93, 45.2], [-10.25, 3.7, 43.61], [-1.03, 6.3, 43.61], [-0.11, 1.1, 42.0], [-0.11, 5.0, 42.0], [-9.32, 6.3, 42.0], [-1.03, 6.3, 40.39], [-10.25, 3.7, 40.39], [-9.32, 6.3, 38.78], [-1.95, 7.61, 38.78], [-0.11, 1.1, 38.78], [-10.25, 3.7, 37.17], [-1.03, 6.3, 37.17], [-0.11, 1.1, 35.56], [-0.11, 5.0, 35.56], [-9.32, 6.3, 35.56], [-1.03, 6.3, 33.94], [-10.25, 3.7, 33.94], [-9.29, 6.37, 32.39], [-1.94, 7.57, 32.3], [-0.03, 0.96, 32.42], [-10.45, 4.0, 31.21], [-1.2, 6.63, 30.25], [-0.21, 1.26, 29.31], [-0.17, 5.06, 29.2], [-9.48, 6.59, 29.45], [-10.11, 3.55, 28.36]], "relaxed_positions_A": [[-6.45, 0.11, 6.58], [-6.45, 0.28, 8.24], [-6.46, 2.02, 8.46], [-4.61, 7.79, 8.78], [-6.46, 3.9, 10.62], [-4.61, 1.88, 10.92], [-4.61, 3.61, 11.15], [-4.61, 3.77, 12.81], [-6.45, 1.82, 13.41], [-6.45, 1.65, 15.07], [-6.45, 3.82, 15.29], [-4.61, 1.95, 15.6], [-6.45, 1.95, 17.42], [-4.61, 0.08, 17.73], [-4.61, 2.25, 17.95], [-4.61, 2.08, 19.62], [-6.45, 0.13, 20.21], [-6.45, 0.3, 21.88], [-6.46, 2.03, 22.1], [-4.61, 7.81, 22.42], [-6.43, 3.92, 24.2], [-4.63, 1.87, 24.58], [-4.61, 3.61, 24.77], [-4.6, 3.8, 26.43], [-6.45, 4.01, 6.58], [-6.45, 4.18, 8.24], [-6.46, 5.92, 8.46], [-4.61, 3.89, 8.78], [-6.46, 0.0, 10.62], [-4.61, 5.78, 10.92], [-4.61, 7.51, 11.15], [-4.61, 7.67, 12.81], [-6.45, 5.72, 13.41], [-6.45, 5.55, 15.07], [-6.45, 7.72, 15.29], [-4.61, 5.85, 15.6], [-6.45, 5.85, 17.42], [-4.61, 3.98, 17.73], [-4.61, 6.15, 17.95], [-4.61, 5.99, 19.62], [-6.45, 4.04, 20.21], [-6.45, 4.21, 21.88], [-6.45, 5.94, 22.09], [-4.61, 3.9, 22.39], [-6.46, 7.8, 24.25], [-4.59, 5.78, 24.55], [-4.61, 7.51, 24.79], [-4.64, 7.66, 26.44], [-2.77, 0.11, 6.58], [-2.77, 0.28, 8.24], [-2.77, 2.02, 8.46], [-0.93, 7.79, 8.78], [-2.77, 3.9, 10.62], [-0.93, 1.88, 10.92], [-0.92, 3.61, 11.15], [-0.92, 3.77, 12.81], [-2.77, 1.82, 13.41], [-2.77, 1.65, 15.07], [-2.77, 3.82, 15.29], [-0.92, 1.95, 15.6], [-2.77, 1.95, 17.42], [-0.92, 0.08, 17.73], [-0.92, 2.25, 17.95], [-0.92, 2.08, 19.62], [-2.77, 0.13, 20.21], [-2.77, 0.3, 21.88], [-2.77, 2.03, 22.09], [-0.93, 7.82, 22.41], [-2.78, 3.88, 24.2], [-0.91, 1.87, 24.66], [-0.94, 3.61, 24.78], [-1.12, 3.89, 26.42], [-2.77, 4.01, 6.58], [-2.77, 4.18, 8.24], [-2.77, 5.92, 8.46], [-0.93, 3.89, 8.78], [-2.77, 0.0, 10.62], [-0.93, 5.78, 10.92], [-0.92, 7.51, 11.15], [-0.92, 7.67, 12.81], [-2.77, 5.72, 13.41], [-2.77, 5.55, 15.07], [-2.77, 7.72, 15.29], [-0.92, 5.85, 15.6], [-2.77, 5.85, 17.42], [-0.92, 3.98, 17.73], [-0.92, 6.15, 17.95], [-0.92, 5.99, 19.62], [-2.77, 4.04, 20.21], [-2.76, 4.2, 21.88], [-2.76, 5.93, 22.1], [-0.92, 3.88, 22.43], [-2.76, 7.82, 24.28], [-0.94, 5.78, 24.49], [-0.91, 7.5, 24.78], [-0.79, 7.55, 26.45], [-10.14, 0.11, 6.58], [-10.14, 0.28, 8.24], [-10.14, 2.02, 8.46], [-8.3, 7.79, 8.78], [-10.14, 3.9, 10.62], [-8.3, 1.88, 10.92], [-8.3, 3.61, 11.15], [-8.3, 3.77, 12.81], [-10.14, 1.82, 13.41], [-10.14, 1.65, 15.07], [-10.14, 3.82, 15.29], [-8.3, 1.95, 15.6], [-10.14, 1.95, 17.42], [-8.3, 0.08, 17.73], [-8.3, 2.25, 17.95], [-8.3, 2.08, 19.62], [-10.14, 0.13, 20.21], [-10.14, 0.3, 21.88], [-10.13, 2.03, 22.1], [-8.3, 7.79, 22.42], [-10.14, 3.91, 24.32], [-8.3, 1.88, 24.47], [-8.28, 3.6, 24.77], [-8.09, 3.68, 26.42], [-10.14, 4.01, 6.58], [-10.14, 4.18, 8.24], [-10.14, 5.92, 8.46], [-8.3, 3.89, 8.78], [-10.14, 0.0, 10.62], [-8.3, 5.78, 10.92], [-8.3, 7.51, 11.15], [-8.3, 7.67, 12.81], [-10.14, 5.72, 13.41], [-10.14, 5.55, 15.07], [-10.14, 7.72, 15.29], [-8.3, 5.85, 15.6], [-10.14, 5.85, 17.42], [-8.3, 3.98, 17.73], [-8.3, 6.15, 17.95], [-8.3, 5.99, 19.62], [-10.14, 4.04, 20.21], [-10.14, 4.2, 21.88], [-10.16, 5.93, 22.1], [-8.3, 3.93, 22.42], [-10.14, 7.8, 24.2], [-8.3, 5.78, 24.64], [-8.3, 7.52, 24.76], [-8.4, 7.81, 26.41], [-2.76, 0.94, 49.22], [-3.9, 6.46, 48.03], [-3.82, 2.42, 48.19], [-2.2, 4.05, 48.01], [-4.88, 3.94, 47.04], [-3.04, 1.3, 46.24], [-1.95, 3.69, 44.93], [-5.62, 4.96, 45.05], [-3.66, 6.09, 45.0], [-2.85, 1.06, 43.42], [-4.7, 3.67, 43.42], [-3.77, 6.27, 41.81], [-3.77, 2.36, 41.81], [-1.93, 3.67, 41.81], [-4.7, 3.67, 40.19], [-2.85, 1.06, 40.19], [-1.93, 3.67, 38.58], [-5.62, 4.97, 38.58], [-3.77, 6.27, 38.58], [-2.85, 1.06, 36.97], [-4.7, 3.67, 36.97], [-3.77, 6.27, 35.36], [-3.77, 2.36, 35.36], [-1.93, 3.67, 35.36], [-4.7, 3.67, 33.75], [-2.85, 1.06, 33.75], [-1.93, 3.62, 32.32], [-5.59, 4.96, 32.13], [-3.62, 6.06, 32.23], [-3.08, 1.21, 30.85], [-4.95, 3.96, 30.12], [-3.99, 6.55, 29.18], [-3.84, 2.51, 28.97], [-2.15, 4.01, 29.5], [-2.7, 1.27, 27.75], [-6.44, 6.14, 49.22], [-7.59, 3.85, 48.03], [-7.5, 7.63, 48.19], [-5.89, 1.45, 48.01], [-8.57, 1.34, 47.04], [-6.73, 6.51, 46.24], [-5.64, 1.09, 44.93], [-9.3, 2.35, 45.05], [-7.34, 3.49, 45.0], [-6.54, 6.27, 43.42], [-8.38, 1.06, 43.42], [-7.46, 3.67, 41.81], [-7.46, 7.57, 41.81], [-5.62, 1.06, 41.81], [-8.38, 1.06, 40.19], [-6.54, 6.27, 40.19], [-5.62, 1.06, 38.58], [-9.3, 2.36, 38.58], [-7.46, 3.67, 38.58], [-6.54, 6.27, 36.97], [-8.38, 1.06, 36.97], [-7.46, 3.67, 35.36], [-7.46, 7.57, 35.36], [-5.62, 1.06, 35.36], [-8.38, 1.06, 33.75], [-6.54, 6.27, 33.75], [-5.64, 1.09, 32.25], [-9.3, 2.36, 32.12], [-7.36, 3.53, 32.26], [-6.63, 6.5, 30.9], [-8.57, 1.35, 30.18], [-7.64, 3.92, 29.28], [-7.51, 7.62, 28.99], [-5.82, 1.33, 29.25], [-6.53, 6.1, 27.87], [-10.13, 3.54, 49.22], [-0.22, 1.25, 48.03], [-0.13, 5.02, 48.19], [-9.57, 6.65, 48.01], [-1.2, 6.54, 47.04], [-10.41, 3.9, 46.24], [-9.33, 6.29, 44.93], [-1.93, 7.56, 45.05], [-11.03, 0.89, 45.0], [-10.23, 3.67, 43.42], [-1.01, 6.27, 43.42], [-0.09, 1.06, 41.81], [-0.09, 4.97, 41.81], [-9.3, 6.27, 41.81], [-1.01, 6.27, 40.19], [-10.23, 3.67, 40.19], [-9.3, 6.27, 38.58], [-1.93, 7.57, 38.58], [-0.09, 1.06, 38.58], [-10.23, 3.67, 36.97], [-1.01, 6.27, 36.97], [-0.09, 1.06, 35.36], [-0.09, 4.97, 35.36], [-9.3, 6.27, 35.36], [-1.01, 6.27, 33.75], [-10.23, 3.67, 33.75], [-9.28, 6.29, 32.29], [-1.93, 7.54, 32.1], [-0.01, 0.92, 32.21], [-10.39, 3.94, 30.96], [-1.28, 6.68, 30.01], [-0.23, 1.31, 29.15], [-0.18, 5.06, 29.05], [-9.49, 6.54, 29.37], [-10.13, 3.58, 28.05]], "largest_force_eV_per_A": 0.04}, "notes_on_the_results": {"warnings": ["RbHgF₃'s bare levels, and so the dipole, are those of its partly filled plane, and may be far from a real surface's. So may the line-up, where the crystals hardly bond."]}, "run_times": ["structure search with the learned potential PET-MAD and D3 (249 atoms): 748 s on 16 vCPUs (AMD EPYC).", "r²SCAN+rVV10 potentials and edges of a bulk crystal in our DFT code, 2 runs (5 to 16 atoms): 4 to 6 s each on 16 vCPUs (AMD EPYC).", "HSE06 band edges of a bulk crystal in our DFT code, 2 runs (5 to 16 atoms): 5 to 13 s each on 16 vCPUs (AMD EPYC, Intel Xeon).", "r²SCAN+rVV10 relaxation of a slab in our DFT code, 3 runs (105 to 249 atoms): 154 to 1,316 s each on 16 vCPUs (Intel Xeon).", "r²SCAN+rVV10 single point of a slab in our DFT code, 3 runs (105 to 249 atoms): 92 to 559 s each on 16 vCPUs (Intel Xeon)."]}